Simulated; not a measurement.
{"formula": "CrSAt", "space_group": "Pmmn", "property": "effective masses", "method": {"name": "r²SCAN+rVV10 without spin–orbit coupling or phonons, as the bare bands' conductivity masses, averaged over each edge's carriers at 300 K", "program": "The DFT code and BoltzTraP2 26.3.1", "known_error": "We have no test on magnets, whose masses depend strongly on the functional."}, "notes": ["The layers lie in the ab plane.", "A carrier's mass is the harmonic mean over directions.", "The distance to the next band is the least at one k-point, among the states within 0.1 eV of the edge.", "A density-of-states mass is that of one band with both spins which would hold as many carriers.", "The moments are held in their order, which a real crystal may have lost at 300 K. Another order, even of nearly the same energy, can halve or double a heavy mass.", "Coordinates of k are in the reciprocal axes of the conventional cell.", "The remaining notes are on the crystal's structure and ground state.", "Nearly all the compounds of At from which the hull is built are copies of like elements' compounds, so a missing competing phase is likelier than usual.", "Spin–orbit coupling, left out unless a result names it, is strong in At. In our r²SCAN tests it raised four astatides' formation energies by 0.2 eV per At atom, lowered KAtF₄'s by as much, and narrowed the astatides' gaps by up to 0.9 eV.", "The ground state's two gaps alone don't show whether spin–orbit coupling has inverted the bands.", "Without a U, the gap in r²SCAN+rVV10 of a compound with moments on an open d shell can be several times too narrow.", "With spin–orbit coupling a gap in r²SCAN+rVV10 is usually too narrow, unless the bands are inverted, so it needn't be nearer the real one than the gap without.", "r²SCAN+rVV10 can choose the wrong magnetic order, or give one to a crystal that really has none."], "caution": "Some of these results are doubtful; see the notes after them.", "values": {"electron_mass_mₑ": 0.78, "electron_masses_by_direction_mₑ": {"along b": 0.28, "along a": 4.7, "along c": 27}, "electron_mass_within_layers_mₑ": 0.52, "electron_density_of_states_mass_mₑ": 2.5, "effective_density_of_conduction_states_at_300_K_per_cm3": 9.9e+19, "conduction_bottom_at": "near k = (0.47, 0, 0)", "distance_to_the_next_conduction_band_of_its_spin_eV": 0.0, "distance_to_the_conduction_bottom_of_the_other_spin_eV": 1.12, "hole_mass_mₑ": 0.61, "hole_masses_by_direction_mₑ": {"along a": 0.27, "along c": 1.1, "along b": 3.1}, "hole_mass_within_layers_mₑ": 0.49, "hole_density_of_states_mass_mₑ": 0.82, "effective_density_of_valence_states_at_300_K_per_cm3": 1.9e+19, "valence_top_at": "Γ", "distance_to_the_next_valence_band_of_its_spin_eV": 0.03, "distance_to_the_valence_top_of_the_other_spin_eV": 0.05}, "structure": {"origin_choice": 2, "cell": {"a": 3.753, "b": 4.711, "c": 9.075}, "sites": [["Cr", "2a", 0.25, 0.25, 0.108], ["S", "2b", 0.25, 0.75, 0.0612], ["At", "2b", 0.25, 0.75, 0.6629]], "relaxed_in": "r²SCAN+rVV10", "starting_structure": "a guess, made by putting other elements into another crystal's structure, with its cell estimated from like compounds, by learned potentials and a fit to DFT's volumes"}, "ground_state": {"method": "r²SCAN+rVV10", "program": "dft", "energy_above_hull_meV_per_atom": 23, "magnetic_order": "ferromagnetic", "kind_of_order_is_decided_in_this_method": false}, "notes_on_the_results": {"notes": ["Spin–orbit coupling, which is left out, takes much of r²SCAN+rVV10's gap, so the real masses may be far from these, and even several times lighter.", "The gap of these bands, 0.51 eV, is well under HSE06's, 0.97, but HSE06 can overstate the gaps of such compounds, so either may be the nearer.", "The real crystal may be a metal, without these band edges.", "The remaining notes are on the crystal's structure and ground state.", "The magnetic order is undecided, since the lowest states are too close to rank with confidence."]}, "run_times": {"this_property": ["r²SCAN+rVV10 single point with band energies, 6 runs (6 atoms, 224 k-points, spin-polarised): from 18 s (bands at 72 k-points) to 45 s (bands at 320 k-points) on 16 vCPUs (Intel Xeon), summing to 3.0 min.", "r²SCAN+rVV10 single point with band energies (6 atoms, 224 k-points, bands at 1 k-point, spin-polarised): 43 s on 4 vCPUs (Intel Xeon).", "BoltzTraP2, band interpolation and Boltzmann transport (6 atoms, 7 bands, 812 irreducible k-points): 28 s on 4 vCPUs (AMD EPYC).", "Together these used 53 vCPU-minutes."]}}